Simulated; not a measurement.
{"property": "how strain changes a point defect's energies", "host": "polar orthorhombic HfO2", "formula": "HfO2", "defect": "Sc on a site of Hf paired with a vacancy of O", "symbol": "Sc_Hf–v_O", "method": "Plane-wave PAW DFT, in a supercell of 144 sites with one k-point away from Γ, Gaussian smearing of 0.01 eV and no symmetry, at 0 K and without vibrations, dispersion or spin–orbit coupling. Each charge starts from its own lowest site, structure and spin, which a search of many sites, rebonded shapes and random moves had found in r²SCAN and HSE06, without strain and with an older build. HSE06 relaxed the atoms to 0.005 eV/Å without strain, and to 0.01 at each strain of the series. DD-r²SCAN and r²SCAN each moved the atoms again, without strain. Each method has its own lattice and elastic constants, and its cutoff's middle is 510 eV in HSE06, 570 eV in DD-r²SCAN and 570 eV in r²SCAN. DD-r²SCAN is a dielectric-dependent global hybrid on r²SCAN, whose 21.2% of exact exchange is the inverse of r²SCAN's optical permittivity. Each relaxed cell was searched for lower electronic states, with an open shell's net spin held. A strained one starts from the unstrained structure and magnetic order, so another form may come lower under strain. Dipoles come from the stress less the perfect supercell's, averaged over the defect's own symmetry. Charged formation energies have Kumagai and Oba's correction, with r²SCAN's static permittivity and its slope in the strain. Their dipoles take the band edge's own slope, in place of the program's estimated offset.", "known_error": "Against measurements, and as a share of their mean size, HSE06 missed the volumes of 12 dopants in Si, Ge, GaAs and diamond by 20% on average, the pressure shifts of 16 levels in Si, Ge, GaAs and InP by 19%, and the traceless dipoles of 6 defects in Si and diamond by 26%, with every clear sign right. Most of those levels' shifts are largely the band's own. No other host was checked, and so no oxide or nitride.", "definitions": "Strain and stress are positive in tension. The conventional cell's a lies along x and its b in the plane of x and y, and tensors are listed as xx, yy, zz, yz, xz and xy. The elastic dipole is minus the formation energy's slope in the strain, with the atoms' chemical potentials fixed. The relaxation volume is that energy's slope in the pressure, where 1 Å³ is 6.24 meV/GPa. It's the crystal's change of volume at a fixed number of sites. An atom's listed neighbours are only its nearest, and may leave out bonds that are over about a tenth longer. So these volumes and the series leave out the new site that a vacancy's atom may take elsewhere, which its formation volume and enthalpy would include. A charged defect's values depend on where its electrons go, and have the Fermi level tied to the valence band's top unless they name the conduction band. Where a strain splits either edge, dipoles and slopes take its mean, while the series takes the highest valence state and the lowest conduction one. Under biaxial strain the crystal is a film on the named plane with a free face, and under uniaxial stress a bar along the named direction with free sides, both by linear elasticity. The values hold only for the printed form and its copies under the host's symmetry. Any form on an unlike site or along an unlike bond wasn't strained, though it can lie close in energy and have slopes of the other sign.", "notes": ["By the search it can also take the charge -3 and +2, at which it wasn't strained.", "All the methods share a supercell and k-point that needn't have the host's symmetry. Where an unpaired electron has nearly equal orbitals to choose from, that can pick one or turn the dipole."], "host_crystal": {"space_group": "Pca2_1", "a_b_c_Å": {"HSE06": [5.245, 5.034, 5.061], "DD-r²SCAN": [5.226, 5.017, 5.043], "r²SCAN": [5.246, 5.03, 5.059]}, "volume_per_atom_Å3": {"HSE06": 11.14, "DD-r²SCAN": 11.02, "r²SCAN": 11.12}, "bulk_modulus_GPa": {"HSE06": 222, "DD-r²SCAN": 235, "r²SCAN": 223}, "elastic_constants_in_HSE06_GPa": {"C11": 384, "C12": 146, "C13": 108, "C22": 425, "C23": 134, "C33": 416, "C44": 100, "C55": 93, "C66": 137}, "band_gap_eV": {"HSE06": 6.09, "DD-r²SCAN": 6.9, "r²SCAN": 4.94}, "gap_under_pressure_meV_per_GPa": {"HSE06": 8.8, "DD-r²SCAN": 11.3, "r²SCAN": 11.1}, "dipole_to_add_per_unit_charge_for_the_conduction_band_in_HSE06_eV": [-0.1, 2.9, 3.4, 0.0, 0.0, 0.0]}, "states": [{"charge": 1, "net_spin_μB": 0, "structure_in_HSE06": {"point_group_within_0.1_Å": "1", "in_words": "One Sc has 6 O at 2.04 to 2.27 Å, and lies 0.26 Å from a site of Hf, which in the perfect crystal has 7 neighbours at a mean 2.15 Å. A site of O, which in the perfect crystal has 3 neighbours at a mean 2.10 Å, is empty, with 1 Sc at 2.30 Å and 2 Hf at 2.35 to 2.36 Å from its middle. The host's other largest moves are O by 0.35 Å.", "nearest_atoms_Å": ["Sc 0.49 -0.95 0.42", "O 1.64 -2.16 1.60", "O -1.00 -1.78 1.59", "O 1.50 -2.18 -0.97", "O 1.92 0.32 -0.48", "O 0.94 0.24 2.13", "O -1.19 2.96 -0.96", "O -1.15 -1.68 -0.97", "Hf 0.11 2.04 -2.42", "Hf -2.43 2.00 0.40"]}, "Bader_charges_and_volumes_in_HSE06": "Sc +2.15 e and 9.1 Å³; the perfect host's Hf +2.78 e and 9.7 Å³; the perfect host's O -1.39 e and 11.9 Å³", "elastic_dipole_eV": {"HSE06": [-0.8, -1.6, 3.5, -2.2, -1.7, -3.5], "DD-r²SCAN": [-1.0, -1.7, 3.7, -2.2, -1.8, -3.5], "r²SCAN": [-0.7, -1.5, 3.6, -2.2, -1.8, -3.2]}, "relaxation_volume_Å3": {"HSE06": 0.3, "DD-r²SCAN": 0.3, "r²SCAN": 0.4}, "relaxation_volume_with_the_Fermi_level_at_the_conduction_band_Å3": {"HSE06": 1.8, "DD-r²SCAN": 2.2, "r²SCAN": 2.2}, "slopes_of_the_formation_energy": {"meV_per_%_of_biaxial_strain": {"(0 0 1)": {"HSE06": 44, "DD-r²SCAN": 49, "r²SCAN": 43}}, "meV_per_%_of_strain_under_uniaxial_stress": {"[1 0 0]": {"HSE06": 9, "DD-r²SCAN": 11, "r²SCAN": 9}}}}, {"charge": 0, "net_spin_μB": 1, "structure_in_HSE06": {"point_group_within_0.04_Å": "1", "in_words": "One Sc has 6 O at 2.10 to 2.28 Å, and lies on a site of Hf, which in the perfect crystal has 7 neighbours at a mean 2.15 Å. A site of O, which in the perfect crystal has 3 neighbours at a mean 2.10 Å, is empty, with 1 Sc at 2.15 Å and 2 Hf at 2.23 to 2.24 Å from its middle. The largest moments, in μB, are 0.24 on Hf, 0.21 on Sc and 0.21 on Hf.", "nearest_atoms_Å": ["Sc 0.46 -0.89 0.39", "O -0.99 -1.81 1.60", "O 2.07 0.24 -0.44", "O 1.65 -2.19 1.60", "O 0.96 0.20 2.16", "O 1.50 -2.21 -0.95", "Hf -2.29 1.92 0.37", "Hf 0.10 1.93 -2.29", "O -1.16 -1.78 -0.96"]}, "Bader_charges_and_volumes_in_HSE06": "Sc +2.09 e and 9.6 Å³", "elastic_dipole_eV": {"HSE06": [-2.6, -1.3, 1.0, -1.2, -0.8, -1.3], "DD-r²SCAN": [-2.6, -1.3, 1.2, -1.1, -0.8, -1.2], "r²SCAN": [-2.5, -1.2, 1.2, -1.2, -0.9, -1.2]}, "relaxation_volume_Å3": {"HSE06": -0.7, "DD-r²SCAN": -0.6, "r²SCAN": -0.6}, "slopes_of_the_formation_energy": {"meV_per_%_of_biaxial_strain": {"(0 0 1)": {"HSE06": 45, "DD-r²SCAN": 46, "r²SCAN": 44}}, "meV_per_%_of_strain_under_uniaxial_stress": {"[1 0 0]": {"HSE06": 24, "DD-r²SCAN": 24, "r²SCAN": 23}}}}, {"charge": -1, "net_spin_μB": 0, "structure_in_HSE06": {"point_group_within_0.1_Å": "1", "in_words": "One Sc has 6 O at 2.05 to 2.23 Å, and lies on a site of Hf, which in the perfect crystal has 7 neighbours at a mean 2.15 Å. A site of O, which in the perfect crystal has 4 neighbours at a mean 2.18 Å, is empty, with 3 Hf at 2.06 to 2.19 Å and 1 Sc at 2.33 Å from its middle.", "nearest_atoms_Å": ["Sc -0.81 0.51 0.66", "O 0.14 2.13 -0.15", "Hf 2.16 0.42 -1.90", "Hf 1.86 -1.85 0.55", "O 0.66 -0.52 1.79", "O -2.54 1.50 -0.14", "O -1.32 1.47 2.49", "O -1.79 -0.89 -0.67", "Hf -0.41 -1.87 -1.88", "O -2.01 -0.91 1.89"]}, "Bader_charges_and_volumes_in_HSE06": "Sc +2.13 e and 8.7 Å³", "elastic_dipole_eV": {"HSE06": [-3.2, 0.2, -2.8, 1.2, -1.1, -1.8], "DD-r²SCAN": [-2.9, 0.5, -2.7, 1.2, -1.2, -1.8], "r²SCAN": [-3.1, 0.3, -2.9, 1.1, -1.0, -1.8]}, "relaxation_volume_Å3": {"HSE06": -1.5, "DD-r²SCAN": -1.2, "r²SCAN": -1.5}, "relaxation_volume_with_the_Fermi_level_at_the_conduction_band_Å3": {"HSE06": -2.9, "DD-r²SCAN": -3.1, "r²SCAN": -3.3}, "slopes_of_the_formation_energy": {"meV_per_%_of_biaxial_strain": {"(0 0 1)": {"HSE06": 14, "DD-r²SCAN": 7, "r²SCAN": 11}}, "meV_per_%_of_strain_under_uniaxial_stress": {"[1 0 0]": {"HSE06": 28, "DD-r²SCAN": 26, "r²SCAN": 27}}}}], "levels": [{"transition": "(+1/0)", "above_the_valence_band_eV": {"HSE06": 4.09, "DD-r²SCAN": 4.45, "r²SCAN": 3.26}, "growth_of_its_distance_from_the_valence_band_meV_per_GPa": {"HSE06": -7, "DD-r²SCAN": -6, "r²SCAN": -6}, "growth_of_its_distance_from_the_conduction_band_meV_per_GPa": {"HSE06": 15, "DD-r²SCAN": 17, "r²SCAN": 17}}, {"transition": "(0/-1)", "notes": ["These charges' lowest forms are different centres, on unlike sites, along unlike axes or with their parts exchanged. So this level and its shifts hold only if the defect can move from one to the other."], "above_the_valence_band_eV": {"HSE06": 4.33, "DD-r²SCAN": 4.8, "r²SCAN": 3.55}, "growth_of_its_distance_from_the_valence_band_meV_per_GPa": {"HSE06": -5, "DD-r²SCAN": -4, "r²SCAN": -6}, "growth_of_its_distance_from_the_conduction_band_meV_per_GPa": {"HSE06": 14, "DD-r²SCAN": 15, "r²SCAN": 17}}], "agreement_of_the_methods": "Each of the defect's volumes and slopes has 3 methods. Of the 14 that aren't close to zero, they agree on every sign, and their range is a median 15% of the largest size. They agree on the order of the charges' volumes.", "series_in_HSE06": {"hydrostatic_pressure": {"volume_change_%": [-1.5, 0.0, 1.5], "pressure_GPa": [3.48, 0.0, -3.15], "band_gap_eV": [6.121, 6.085, 6.062], "charge_+1": {"change_in_formation_energy_meV": [1, 0, -12], "the_same_at_the_conduction_band_meV": [36, 0, -36], "mean_distance_from_Sc_to_its_6_nearest_O_Å": [2.112, 2.124, 2.136], "mean_distance_from_an_empty_site_of_O_to_its_neighbours_Å": [2.316, 2.333, 2.351]}, "charge_0": {"change_in_formation_energy_meV": [-19, 0, 11], "mean_distance_from_Sc_to_its_6_nearest_O_Å": [2.146, 2.158, 2.17], "mean_distance_from_an_empty_site_of_O_to_its_neighbours_Å": [2.19, 2.207, 2.225]}, "charge_-1": {"change_in_formation_energy_meV": [-34, 0, 30], "mean_distance_from_Sc_to_its_6_nearest_O_Å": [2.13, 2.139, 2.148], "mean_distance_from_an_empty_site_of_O_to_its_neighbours_Å": [2.151, 2.166, 2.182]}, "(+1/0)_above_the_valence_band_eV": [4.068, 4.088, 4.111], "(0/-1)_between_different_centres_above_the_valence_band_eV": [4.313, 4.328, 4.347]}, "biaxial_strain_on_(0 0 1)": {"strain_%": [-2.0, -1.0, 0.0, 1.0, 2.0], "stress_GPa": [-10.51, -5.04, 0.0, 4.52, 8.34], "volume_change_per_unit_strain": 1.42, "band_gap_eV": [6.093, 6.098, 6.085, 6.081, 6.102], "rise_of_the_valence_top_beyond_its_mean_slope_meV": [17, -2, 0, -3, -18], "charge_+1": {"change_in_formation_energy_meV": [-110, -56, 0, 33, 38], "the_same_at_the_conduction_band_meV": [-102, -43, 0, 29, 55], "mean_distance_from_Sc_to_its_6_nearest_O_Å": [2.103, 2.113, 2.124, 2.135, 2.147], "mean_distance_from_an_empty_site_of_O_to_its_neighbours_Å": [2.297, 2.315, 2.333, 2.353, 2.372]}, "charge_0": {"change_in_formation_energy_meV": [-131, -55, 0, 35, 54], "mean_distance_from_Sc_to_its_6_nearest_O_Å": [2.138, 2.147, 2.158, 2.168, 2.18], "mean_distance_from_an_empty_site_of_O_to_its_neighbours_Å": [2.174, 2.19, 2.207, 2.225, 2.241]}, "charge_-1": {"change_in_formation_energy_meV": [-86, -21, 0, 8, 14], "mean_distance_from_Sc_to_its_6_nearest_O_Å": [2.123, 2.131, 2.139, 2.146, 2.152], "mean_distance_from_an_empty_site_of_O_to_its_neighbours_Å": [2.135, 2.151, 2.166, 2.182, 2.197]}, "(+1/0)_above_the_valence_band_eV": [4.066, 4.089, 4.088, 4.09, 4.104], "(0/-1)_between_different_centres_above_the_valence_band_eV": [4.373, 4.361, 4.328, 4.301, 4.287]}, "uniaxial_stress_along_[1 0 0]": {"strain_%": [-1.0, 0.0, 1.0], "stress_GPa": [-3.36, 0.0, 3.11], "volume_change_per_unit_strain": 0.54, "band_gap_eV": [6.071, 6.085, 6.102], "charge_+1": {"change_in_formation_energy_meV": [-14, 0, 5], "the_same_at_the_conduction_band_meV": [-28, 0, 22], "mean_distance_from_Sc_to_its_6_nearest_O_Å": [2.119, 2.124, 2.129], "mean_distance_from_an_empty_site_of_O_to_its_neighbours_Å": [2.324, 2.333, 2.341]}, "charge_0": {"change_in_formation_energy_meV": [-27, 0, 21], "mean_distance_from_Sc_to_its_6_nearest_O_Å": [2.152, 2.158, 2.164], "mean_distance_from_an_empty_site_of_O_to_its_neighbours_Å": [2.201, 2.207, 2.213]}, "charge_-1": {"change_in_formation_energy_meV": [-32, 0, 26], "mean_distance_from_Sc_to_its_6_nearest_O_Å": [2.138, 2.139, 2.14], "mean_distance_from_an_empty_site_of_O_to_its_neighbours_Å": [2.16, 2.166, 2.173]}, "(+1/0)_above_the_valence_band_eV": [4.074, 4.088, 4.104], "(0/-1)_between_different_centres_above_the_valence_band_eV": [4.323, 4.328, 4.333]}}, "run_times": ["HSE06 relaxation and search for lower states of the perfect supercell, in the DFT code (144 atoms): 43 s on one H200.", "HSE06 relaxation and search for lower states, in the DFT code, 3 runs (143 atoms): 40 to 47 s each on one H100.", "HSE06 relaxations and searches for lower states under strain of the perfect supercell, in the DFT code, 3 runs (144 atoms): 71 to 142 s each on one H200.", "HSE06 relaxations and searches for lower states under strain, in the DFT code, 3 runs (143 atoms): 232 to 305 s each on one H100.", "DD-r²SCAN relaxation and search for lower states of the perfect supercell, in the DFT code (144 atoms): 57 s on one H100.", "DD-r²SCAN relaxation and search for lower states, in the DFT code, 3 runs (143 atoms): 54 to 69 s each on one H100.", "r²SCAN relaxation and search for lower states of the perfect supercell, in the DFT code (144 atoms): 171 s on 16 vCPUs (AMD EPYC).", "r²SCAN relaxation and search for lower states, in the DFT code, 3 runs (143 atoms): 248 to 475 s each on 16 vCPUs (AMD EPYC 9755)."]}